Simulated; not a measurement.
{"material": "Pnnm CuSe₂(010) on F-43m InP(110)", "family": "metals on semiconductors and insulators", "design": {"substrate": "InP", "film": "CuSe2", "fit": 1}, "method": "One abrupt interface between two stoichiometric slabs in vacuum, at 0 K, with the film strained to the substrate. Indices are on the axes of each space group's standard setting. Each crystal was relaxed beforehand in r²SCAN+rVV10 in VASP. The learned potential PET-MAD ranked its faces and endings, and with D3 chose the arrangement, and but for magnetic metals and some other magnets set the film's thinning and inner displacements and each slab's far face, which DFT holds as they are. r²SCAN+rVV10 in our DFT code (PAW, 480 eV, dipole correction) relaxed up to 6 Å on each side of the interface, and the same atoms of each slab alone, for up to three pairs of endings. The values are those of the pair with the highest work of separation less the cost of its two cuts, which is the potential's less what the bare slabs gain in DFT. Band edges are those of the unstrained bulk crystals in HSE06, plus any spin–orbit shift from r²SCAN in VASP, lined up by the atoms' potentials in each slab's middle, and followed to the interface along any field there.", "check_against_measurements": {"summary": "The barriers were compared with published measurements on 249 pairs, whatever face was measured and with a pair's two barriers related by its measured gap, and were 0.45 eV off for electrons and 0.53 for holes (root mean square), with the largest misses on wide gaps. Their differences between two substrates under one metal beat predicting none, though for electrons only narrowly without the gaps of over 5 eV, but those between two metals on one substrate didn't: they were 0.44 eV off against 0.38, though 70% of those measured at 0.2 eV or more had the right sign. The works were compared with those of 62 pairs, mostly from liquid drops on ceramics or glass and then raised by 28% (the median by which the solid metals' calculated surface energies exceed their liquids' measured surface tensions), and were 0.76 J/m² too high on average, most of all on nitrides, SiC and diamond, and their differences were worse than predicting none (1.04 against 0.54 J/m²). The dipole is unchecked. Where two metals' barriers were calculated to differ by 0.65 eV or more, the measured difference was typically a third of that, so a ranking of metals is the calculation's, and may not hold in real contacts. The 25 electron barriers that were calculated at 0.6 eV or less, with 1.5 eV or more for holes, were 0.5 eV too low on average. About a fifth of the library was added after this comparison: most of its magnets, ordered alloys and semimetals, every crystal of over 24 atoms, and those with Pr, Nd or a noble gas. Eleven electron barriers with those metals, seven of them Cr's, were then 0.77 eV off, or 0.43 without Cr on BN, which was 2.2 eV too low. Three more were stopped unfinished.", "properties": {"electron barrier": {"bar": "missed, with an error in a change of substrate of 0.63 eV, against a bar of 0.40 and 1.31 for predicting no change", "least_change_taken_as_resolved": "0.65 eV"}, "hole barrier": {"bar": "missed, with an error in a change of substrate of 0.80 eV, against a bar of 0.40 and 1.71 for predicting no change", "least_change_taken_as_resolved": "0.8 eV"}}, "failed": {"a barrier's change between two metals on one substrate": "an error of 0.44 eV, against a bar of 0.40 and 0.38 for predicting no change", "work of separation": "an error in a change of 1.04 J/m², against a bar of 0.45 and 0.54 for predicting no change"}}, "known_limit": "Against measurements of liquid metals on crystals with a gap, this method's works of separation did worse than predicting no change. They are those of ideal, clean faces, and can be many times the measured ones, above all on diamond, SiC and nitrides. Our DFT code often warns that a k-mesh, which is shifted off Γ, lacks the crystal's symmetry. For 107 bulk crystals with that warning, the HSE06 gaps were within 0.1 eV of VASP's. Its effect on the slabs is untested.", "warnings": ["Nothing tests how far the two crystals would react in time, or whether this interface could be grown. Other faces, endings or oxygen contents can give very different values."], "substrate": {"formula": "InP", "space_group": "F-43m", "lattice_lengths_A": [5.886, 5.886, 5.886], "face": "(110)", "cells_in_the_ending": 1, "outer_planes_before_relaxing": "InP, InP at 2.1 Å", "on_the_relaxed_bare_face": "each element's outermost atom lies at a depth of 0.0 Å for P and 0.7 Å for In", "hse06_gap_eV": 1.38, "r2scan_rvv10_gap_without_spin_orbit_coupling_eV": 1.06, "spin_orbit_coupling_included": true, "bare_ionisation_energy_eV": 5.61, "bare_electron_affinity_eV": 4.23}, "film": {"formula": "CuSe2", "space_group": "Pnnm", "lattice_lengths_A": [5.006, 6.195, 3.737], "face": "(010)", "cells_in_the_ending": 1, "outer_planes_before_relaxing": "Se, Cu at 0.7 Å, Se at 1.4 Å", "on_the_relaxed_bare_face": "each element's outermost atom lies at a depth of 0.0 Å for Se and 0.9 Å for Cu", "note": "The lattice lengths are the unstrained crystal's, and the bare levels the strained film's.", "bare_work_function_eV": 5.21}, "fit": "4 cells of CuSe₂(010) on 3 of InP(110), with [001] along [1-1-2], in 73.5 Å² and 114 atoms; the film is strained by +1.8% and −3.5% in the plane and +1.6% along its normal", "values": {"electron_barrier_eV": 0.63, "hole_barrier_eV": 0.75, "work_of_separation_J_per_m2": 0.52, "shortest_distance_across_A": 2.25, "interface_dipole_eV": 0.35}, "standard_errors": {}, "definitions": {"electron_barrier_eV": "The substrate's conduction edge less the Fermi level.", "hole_barrier_eV": "The Fermi level less the substrate's valence edge.", "work_of_separation_J_per_m2": "The energy to part the interface into two relaxed slabs, with the film still strained.", "shortest_distance_across_A": "The shortest distance between an atom of the substrate and one of the film.", "interface_dipole_eV": "How far joining raises the film's levels against the substrate's, from where a common vacuum level puts them."}, "search": ["the learned potential PET-MAD, with D3's dispersion, relaxed 32 placings, and has a work of separation of 0.51 J/m² for this one", "InP ends, before relaxing and in one cell of its face, in InP, InP at 2.1 Å", "CuSe₂ ends, before relaxing and in one cell of its face, in Se, Cu at 0.7 Å, Se at 1.4 Å"], "other_endings": [], "bonding": "shortest distance across 2.25 Å (Cu–P, the film's atom first); contacts within 1.17 times their covalent radii and 0.7 Å of both atoms' shortest: Cu–P 1.4 per nm² at 2.25 Å, Se–P 1.4 per nm² at 2.32 Å, Se–In 4.1 per nm² at 2.73–2.84 Å", "structure": {"cell_A": [[4.162, 5.886, 0.0], [-8.324, 5.886, 0.0], [0.0, 0.0, 48.0]], "symbols": "In P In P In P In P In P In P In P In P In P In P In P In P In P In P In P In P In P In P In P In P In P In P In P In P In P In P In P In P In P In P In P In P In P Se Cu Se Se Cu Se Se Cu Se Se Cu Se Se Cu Se Se Cu Se Se Cu Se Se Cu Se Se Cu Se Se Cu Se Se Cu Se Se Cu Se Se Cu Se Se Cu Se Se Cu Se Se Cu Se", "substrate_atoms": 66, "positions_from_the_learned_potential_A": [[-4.16, 5.47, 7.53], [-2.08, 10.12, 6.86], [-2.08, 8.82, 9.09], [-4.16, 7.35, 9.19], [-4.16, 5.87, 11.28], [-2.08, 10.27, 11.22], [-2.08, 8.83, 13.33], [-4.16, 7.36, 13.33], [-4.16, 5.89, 15.41], [-2.08, 10.3, 15.41], [-2.08, 8.83, 17.49], [-4.16, 7.36, 17.49], [-4.16, 5.89, 19.57], [-2.08, 10.3, 19.57], [-2.08, 8.83, 21.65], [-4.16, 7.36, 21.65], [-4.14, 5.85, 23.68], [-2.07, 10.27, 23.79], [-2.03, 8.77, 25.91], [-4.16, 7.42, 25.67], [-4.19, 6.05, 27.75], [-6.31, 4.61, 27.88], [-4.16, 11.35, 7.53], [2.08, 4.23, 6.86], [-6.24, 8.82, 9.09], [0.0, 1.47, 9.19], [-4.16, 11.75, 11.28], [2.08, 4.38, 11.22], [2.08, 2.94, 13.33], [0.0, 1.47, 13.33], [0.0, 0.0, 15.41], [2.08, 4.41, 15.41], [2.08, 2.94, 17.49], [0.0, 1.47, 17.49], [0.0, 0.0, 19.57], [2.08, 4.41, 19.57], [2.08, 2.94, 21.65], [0.0, 1.47, 21.65], [-4.17, 11.74, 23.69], [2.05, 4.43, 23.69], [2.04, 2.92, 25.72], [-0.07, 1.5, 25.7], [3.85, 5.74, 27.59], [2.18, 3.92, 27.98], [-0.0, 5.47, 7.53], [-2.08, 4.23, 6.86], [-2.08, 2.93, 9.09], [0.0, 7.35, 9.19], [0.0, 5.87, 11.28], [-2.08, 4.38, 11.22], [-2.08, 2.94, 13.33], [-0.0, 7.36, 13.33], [0.0, 5.89, 15.41], [-2.08, 4.41, 15.41], [-2.08, 2.94, 17.49], [-0.0, 7.36, 17.49], [0.0, 5.89, 19.57], [-2.08, 4.41, 19.57], [-2.08, 2.94, 21.65], [-0.0, 7.36, 21.65], [-0.01, 5.94, 23.78], [-2.06, 4.42, 23.72], [-2.14, 3.02, 25.85], [0.05, 7.3, 25.98], [0.24, 5.53, 27.93], [-2.18, 4.57, 27.88], [2.66, 4.42, 41.14], [2.54, 6.71, 40.2], [0.1, 6.23, 39.82], [3.27, 6.19, 37.9], [-0.61, 6.73, 37.25], [1.73, 7.28, 36.52], [2.82, 4.38, 34.74], [2.51, 6.79, 34.18], [0.18, 6.21, 33.42], [3.35, 6.14, 31.24], [-0.95, 6.59, 31.35], [-1.82, 1.3, 29.35], [-1.5, 7.36, 41.14], [-1.62, 9.66, 40.2], [-4.06, 9.18, 39.82], [-0.89, 9.14, 37.9], [-4.78, 9.68, 37.25], [-2.43, 10.23, 36.52], [-1.39, 7.3, 34.77], [-1.67, 9.7, 34.22], [-3.96, 9.15, 33.33], [-0.43, 8.84, 31.01], [-4.79, 9.66, 31.04], [-2.3, 10.06, 30.12], [0.58, 1.48, 41.14], [0.46, 3.77, 40.2], [-1.98, 3.29, 39.82], [1.19, 3.25, 37.9], [-2.7, 3.79, 37.25], [-0.35, 4.34, 36.52], [0.7, 1.35, 34.79], [0.41, 3.77, 34.11], [-1.94, 3.21, 33.35], [1.19, 3.31, 31.76], [-2.64, 3.56, 29.82], [-0.44, 4.45, 30.48], [-3.58, 4.42, 41.14], [-3.71, 6.71, 40.2], [-6.15, 6.23, 39.82], [-2.97, 6.19, 37.9], [-6.86, 6.73, 37.25], [-4.52, 7.28, 36.52], [-3.45, 4.31, 34.74], [-3.73, 6.73, 33.98], [-6.08, 6.14, 33.38], [-3.26, 6.12, 31.5], [-6.84, 6.8, 31.16], [-4.73, 7.4, 30.09]], "relaxed_positions_A": [[-4.16, 5.47, 7.53], [-2.08, 10.12, 6.86], [-2.08, 8.82, 9.09], [-4.16, 7.35, 9.19], [-4.16, 5.87, 11.28], [-2.08, 10.27, 11.22], [-2.08, 8.83, 13.33], [-4.16, 7.36, 13.33], [-4.16, 5.89, 15.41], [-2.08, 10.3, 15.41], [-2.08, 8.83, 17.49], [-4.16, 7.36, 17.49], [-4.16, 5.89, 19.57], [-2.08, 10.3, 19.57], [-2.08, 8.83, 21.65], [-4.16, 7.36, 21.65], [-4.16, 5.84, 23.68], [-2.08, 10.27, 23.8], [-2.06, 8.77, 25.92], [-4.19, 7.43, 25.66], [-4.21, 6.06, 27.74], [-6.35, 4.64, 27.9], [-4.16, 11.35, 7.53], [2.08, 4.23, 6.86], [-6.24, 8.82, 9.09], [0.0, 1.47, 9.19], [-4.16, 11.75, 11.28], [2.08, 4.38, 11.22], [2.08, 2.94, 13.33], [0.0, 1.47, 13.33], [0.0, 0.0, 15.41], [2.08, 4.41, 15.41], [2.08, 2.94, 17.49], [0.0, 1.47, 17.49], [0.0, 0.0, 19.57], [2.08, 4.41, 19.57], [2.08, 2.94, 21.65], [0.0, 1.47, 21.65], [-4.18, 11.75, 23.7], [2.03, 4.45, 23.68], [2.03, 2.96, 25.72], [-0.09, 1.53, 25.7], [3.81, 5.78, 27.6], [2.19, 3.92, 28.0], [-0.0, 5.47, 7.53], [-2.08, 4.23, 6.86], [-2.08, 2.93, 9.09], [0.0, 7.35, 9.19], [0.0, 5.87, 11.28], [-2.08, 4.38, 11.22], [-2.08, 2.94, 13.33], [0.0, 7.36, 13.33], [0.0, 5.89, 15.41], [-2.08, 4.41, 15.41], [-2.08, 2.94, 17.49], [0.0, 7.36, 17.49], [0.0, 5.89, 19.57], [-2.08, 4.41, 19.57], [-2.08, 2.94, 21.65], [0.0, 7.36, 21.65], [-0.03, 5.95, 23.79], [-2.08, 4.41, 23.73], [-2.17, 3.01, 25.85], [0.02, 7.29, 26.0], [0.2, 5.49, 27.94], [-2.22, 4.56, 27.88], [2.7, 4.41, 41.17], [2.58, 6.7, 40.23], [0.14, 6.22, 39.85], [3.32, 6.18, 37.93], [-0.57, 6.72, 37.28], [1.77, 7.27, 36.55], [2.85, 4.35, 34.74], [2.53, 6.77, 34.23], [0.23, 6.18, 33.43], [3.38, 6.15, 31.29], [-0.89, 6.59, 31.33], [-1.87, 1.32, 29.43], [-1.46, 7.35, 41.17], [-1.58, 9.65, 40.23], [-4.02, 9.17, 39.85], [-0.85, 9.13, 37.93], [-4.73, 9.67, 37.28], [-2.39, 10.22, 36.55], [-1.37, 7.29, 34.75], [-1.63, 9.69, 34.25], [-3.89, 9.12, 33.35], [-0.49, 8.87, 31.07], [-4.76, 9.67, 31.07], [-2.36, 10.14, 30.17], [0.62, 1.47, 41.17], [0.5, 3.76, 40.23], [-1.94, 3.28, 39.85], [1.23, 3.24, 37.93], [-2.65, 3.78, 37.28], [-0.31, 4.33, 36.55], [0.73, 1.34, 34.78], [0.47, 3.74, 34.12], [-1.9, 3.19, 33.36], [1.24, 3.27, 31.72], [-2.68, 3.59, 29.86], [-0.43, 4.4, 30.49], [-3.54, 4.41, 41.17], [-3.66, 6.7, 40.23], [-6.1, 6.22, 39.85], [-2.93, 6.18, 37.93], [-6.81, 6.72, 37.28], [-4.47, 7.27, 36.55], [-3.42, 4.31, 34.73], [-3.64, 6.69, 33.93], [-6.0, 6.13, 33.4], [-3.22, 6.07, 31.42], [-6.78, 6.73, 31.13], [-4.68, 7.41, 30.07]], "largest_force_eV_per_A": 0.028}, "run_times": ["structure search with the learned potential PET-MAD and D3 (114 atoms): 229 s on 16 vCPUs (AMD EPYC).", "r²SCAN+rVV10 potentials and edges of a bulk crystal in our DFT code (2 atoms): 13 s on 16 vCPUs (Intel Xeon).", "HSE06 band edges of a bulk crystal in our DFT code (2 atoms): 19 s on 16 vCPUs (Intel Xeon).", "r²SCAN+rVV10 relaxation of a slab in our DFT code, 3 runs (48 to 114 atoms): 62 to 314 s each on 16 vCPUs (AMD EPYC).", "r²SCAN+rVV10 single point of a slab in our DFT code, 3 runs (48 to 114 atoms): 97 to 339 s each on 16 vCPUs (AMD EPYC, Intel Xeon)."]}